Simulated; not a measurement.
{"property": "local vibrational modes of a defect", "host": "hafnon, HfSiO₄", "formula": "HfSiO4", "defect": "F on a site of O paired with La on a site of Hf", "symbol": "F_O–La_Hf", "charge": "0", "space_group_of_the_host": "I4_1/amd", "series": ["Local modes of F on a site of O paired with another defect, in hafnon, HfSiO₄", "Local modes of F_O–La_Hf in hafnon, HfSiO₄, by charge", "Local modes of F_O–La_Hf(0) across hosts"], "method": "Every value is calculated by DFT, and not measured, in the plane-wave PAW program VASP 6.6.1, and is in the meta-GGA r²SCAN unless it's under another method's name. The cell has 96 sites, on the lattice of r²SCAN in our DFT code, with one mean-value k-point, a cutoff of 500 eV and the PAW files F_GW_new, Hf_sv_GW, La_GW, O_GW_new and Si. Each run began with a rough one in PBEsol. The form and spin that it starts from were the lowest at this charge in HSE06, in a search of many sites, shapes and spins in our DFT code, on an earlier build, in which this charge is stable for some Fermi levels. That leaves out states whose carrier spreads into the host's bands. Such a search misses a lower form in about 4% of cases. r²SCAN relaxed that start, and moved the light atom (F#1) by ±0.02 Å along three axes. The other force constants began as the perfect supercell's in r²SCAN, with guessed springs for new bonds. Those that a local mode needs were then calculated, by further moves along it, until at least 95% of it lay along calculated moves. That analysis is by our own code. To compare methods, the screened hybrid HSE06 and the GGAs PBEsol and RPBE were each set to relax the defect in that cell, and to move it there along the highest of those modes, up to three (only the highest of a degenerate set), allowing for a small change in their shape. All keep that one lattice. Each method's own would change its values. There is no dispersion term, spin–orbit coupling, temperature or zero-point expansion of the lattice.", "lab_check": "For modes of heavier atoms, r²SCAN passed a check against 45 measured lines in semiconductors, with none in an oxide. It found no mode for one. Its harmonic values of the rest were 2.0% off on average and 9% at worst, and its changes between defects in one host were 8% off, with the right sign in 269 of the 270 that were over 3%. HSE06 was about 2% off, and PBEsol and RPBE 3 to 4% too low. Over both H and heavier atoms, 45 isotope shifts were 4.6% off. Most of the measured lines were read in abstracts, reviews and tables, and no mode in a gap of the host's bands was among them.", "known_error": "In 95 defects in oxides, nitrides and other crystals with wide gaps, a cell of about twice this size changed local modes by 0.5% on average and 2.6% at most, but for one that relaxed otherwise. A 2×2×2 k-mesh changed those of about 120 defects by 0.2% on average and 3% at most. Harder PAW files at 950 eV changed 115 defects' modes by 0.5% on average and 7% at most. Moving every atom changed three defects' by at most 0.2%. A mode near a band's edge can count as local in one cell and not in another, and one can be missed if it's weakly localised, above all in a gap, or if it lies mostly on a displaced neighbour. Under 1,000 cm⁻¹ HSE06's values, which come from its forces, are now and then rough. ", "definitions": "A local mode here lies outside the perfect crystal's phonon bands (over 1% above their top, or in a gap and 2.5% clear of them), and has at least 30% of its kinetic energy on the light atoms and their neighbours. The defect's other atoms may have modes of their own, which are given apart, and only where they were calculated and lie over 2% above the bands. The point group is that of the atoms within about 3 Å of the defect, to 0.05 Å. Modes that it makes degenerate are given as one, at their mean, since the cell's shape and its k-points can split them, and can lower the point group too. Wavenumbers are harmonic unless they're called anharmonic, and are for each element's commonest isotope. Whether a mode shows in infrared absorption or Raman scattering isn't calculated. A light atom's force constants and own wavenumbers are with every other atom held, along its three principal axes, and aren't lines of a spectrum. Its quartiles are those of the wavenumbers among which its kinetic energy along that axis is shared once all atoms move. Inside the host's bands these are rough, since they rest mostly on the perfect crystal's force constants, and are no sharp lines. A small v is a vacancy.", "structure_in_r²SCAN": {"shape": "One La lies on an 8-fold site of Hf, with 7 O at 2.24 to 2.47 Å and 1 F at 2.38 Å. One F lies on a 3-fold site of O, with 1 Si at 1.64 Å, 1 La at 2.38 Å and 1 Hf at 2.44 Å. Those two atoms are 2.38 Å apart.", "point_group": "Cs", "atoms_Å": {"F#1": "0.000 0.000 0.000", "Si#2": "-0.002 -1.278 -1.031", "La#3": "-0.002 2.310 0.560", "Hf#4": "-0.002 -1.124 2.171"}, "largest_force_left_eV/Å": 0.008}, "electrons_in_r²SCAN": {"net_spin_μB": 0, "least_gap_within_one_spin_at_the_k_point_eV": 5.81, "energies_of_other_net_spins_above_it_unrelaxed_eV": {"2 μB": 5.92}}, "top_of_the_host's_phonon_bands_in_r²SCAN": "1117 cm⁻¹, from the force constants of a perfect cell of 180 sites. Those lack the long-range field of the longest longitudinal optical waves, which may lie higher, or in a gap. Without that field a gap among the optical bands can also close, and a mode in it then isn't listed.", "local_modes": [{"r²SCAN_wavenumber_cm⁻¹": 784, "degeneracy": 1, "lies": "in the gap between the host's phonon bands, from 681 to 877 cm⁻¹", "motion": "It mainly stretches Si#2–F#1.", "shares_of_its_kinetic_energy": {"F#1": 0.63, "Si#2": 0.31}, "moves_for_a_longest_of_1": {"F#1": "0.00 0.88 0.48", "Si#2": "0.00 -0.52 -0.26"}, "changes_of_bonds_with_those_moves": {"F#1–Si#2": 1.55, "F#1–La#3": -0.98}, "direction_of_F#1's_move": "61° from the c axis", "isotopes_in_r²SCAN": [{"change": "³⁰Si in place of ²⁸Si at Si#2", "wavenumber_cm⁻¹": 776, "shift_cm⁻¹": -8.1}], "by_method_cm⁻¹": {"r²SCAN": 784, "HSE06": 788, "PBEsol": 757, "RPBE": 772}, "methods'_range_as_%_of_their_mean": 4.0}], "light_atoms_in_r²SCAN": [{"atom": "F#1", "neighbours_Å": {"Si#2": 1.642, "La#3": 2.377, "Hf#4": 2.445}, "principal_axes": [{"axis": "0.00 0.89 0.45", "force_constant_eV/Å²": 33.0, "own_wavenumber_cm⁻¹": 687, "quartiles_cm⁻¹": [450, 780, 780]}, {"axis": "0.00 0.45 -0.89", "force_constant_eV/Å²": 6.19, "own_wavenumber_cm⁻¹": 298, "quartiles_cm⁻¹": [170, 240, 290]}, {"axis": "1.00 0.00 0.00", "force_constant_eV/Å²": 2.65, "own_wavenumber_cm⁻¹": 195, "quartiles_cm⁻¹": [120, 120, 180]}]}], "bonds_by_method_Å": {"F#1–Si#2": {"r²SCAN": 1.642, "HSE06": 1.638, "PBEsol": 1.654, "RPBE": 1.651}}, "host_crystal": {"primitive_cell_Å": ["3.2906 3.2906 2.9854", "-3.2906 -3.2906 2.9854", "3.2906 -3.2906 -2.9854"], "supercell_matrices": {"96 sites": [[-2, 0, 0], [0, 0, -2], [-2, -2, -2]]}}, "run_times": ["r²SCAN relaxation, force constants and local modes, in VASP, in the small cell (96 atoms): 2,871 s on 16 vCPUs (AMD EPYC).", "another method's or cell's relaxation and displacements, in VASP, with no result as it passed its time limit: 43,204 s on 32 vCPUs (AMD EPYC).", "HSE06 relaxation and displacements, in VASP, in the small cell (96 atoms): 1,541 s on 60 vCPUs (Intel Xeon).", "PBEsol relaxation and displacements, in VASP, in the small cell (96 atoms): 463 s on 16 vCPUs (AMD EPYC).", "RPBE relaxation and displacements, in VASP, in the small cell (96 atoms): 371 s on 16 vCPUs (AMD EPYC).", "r²SCAN single point at another spin, in VASP, in the small cell (96 atoms): 680 s on 16 vCPUs (AMD EPYC)."]}